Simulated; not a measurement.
{"material": "P6₃/mmc InSe(0001) on Fm-3m HfO₂(111)", "family": "junctions of semiconductors and insulators", "design": {"substrate": "HfO2 Fm-3m", "film": "InSe", "fit": 1}, "method": "One abrupt interface between two stoichiometric slabs in vacuum, at 0 K, with the film strained to the substrate. Indices are on the axes of each space group's standard setting. Each crystal was relaxed beforehand in r²SCAN+rVV10 in VASP. The learned potential PET-MAD ranked its faces and endings, and with D3 chose the arrangement, and but for magnetic metals and some other magnets set the film's thinning and inner displacements and each slab's far face, which DFT holds as they are. r²SCAN+rVV10 in our DFT code (PAW, 480 eV, dipole correction) relaxed up to 6 Å on each side of the interface, and the same atoms of each slab alone, for up to three pairs of endings. The values are those of the pair with the highest work of separation less the cost of its two cuts, which is the potential's less what the bare slabs gain in DFT. Band edges are those of the unstrained bulk crystals in HSE06, plus any spin–orbit shift from r²SCAN in VASP, lined up by the atoms' potentials in each slab's middle, and followed to the interface along any field there.", "check_against_measurements": {"summary": "The valence offsets were compared with published measurements on 103 pairs, whatever face was measured, and the conduction offsets on 40, many of them derived from measured gaps. They were 0.91 and 0.93 eV off (root mean square). Half of the valence offsets were within 0.38 eV, but 19 missed by over 1 eV, and the worst by 3.9 eV. Sorted afterwards, those with a face that is said to be made neutral by a partly filled plane, or with a warning of a field, did no better than predicting no change, and those with a gap of over 6 eV were about 1.2 eV off. The work and the dipole are unchecked. About a fifth of the library was added after this comparison: most of its magnets, ordered alloys and semimetals, every crystal of over 24 atoms, and those with Pr, Nd or a noble gas.", "properties": {"valence offset": {"bar": "missed, with a mean error in a change of 0.92 eV, against a bar of 0.35 and 1.76 for predicting no change", "least_change_taken_as_resolved": "0.95 eV"}, "conduction offset": {"bar": "missed, with a mean error in a change of 0.70 eV, against a bar of 0.35 and 1.42 for predicting no change", "least_change_taken_as_resolved": "0.95 eV"}}}, "known_limit": "Our DFT code often warns that a k-mesh, which is shifted off Γ, lacks the crystal's symmetry. For 107 bulk crystals with that warning, the HSE06 gaps were within 0.1 eV of VASP's. Its effect on the slabs is untested.", "warnings": ["Nothing tests how far the two crystals would react in time, or whether this interface could be grown. Other faces, endings or oxygen contents can give very different values."], "substrate": {"formula": "HfO2", "space_group": "Fm-3m", "lattice_lengths_A": [5.038, 5.038, 5.038], "face": "(111)", "cells_in_the_ending": 1, "outer_planes_before_relaxing": "O, Hf at 0.7 Å, O at 1.5 Å, O at 2.9 Å", "on_the_relaxed_bare_face": "each element's outermost atom lies at a depth of 0.0 Å for O and 0.8 Å for Hf", "hse06_gap_eV": 5.43, "r2scan_rvv10_gap_without_spin_orbit_coupling_eV": 4.29, "spin_orbit_coupling_included": true, "bare_ionisation_energy_eV": 7.86, "bare_electron_affinity_eV": 2.43}, "film": {"formula": "InSe", "space_group": "P6_3/mmc", "lattice_lengths_A": [4.026, 4.026, 16.911], "face": "(0001)", "cells_in_the_ending": 1, "outer_planes_before_relaxing": "Se, In at 1.3 Å", "on_the_relaxed_bare_face": "each element's outermost atom lies at a depth of 0.0 Å for Se and 1.2 Å for In", "note": "The lattice lengths are the unstrained crystal's, and the bare levels the strained film's.", "hse06_gap_eV": 1.12, "r2scan_rvv10_gap_without_spin_orbit_coupling_eV": 0.81, "spin_orbit_coupling_included": true, "bare_ionisation_energy_eV": 5.72, "bare_electron_affinity_eV": 4.6}, "fit": "3 cells of InSe(0001) on 4 of HfO₂(111), with [01-10] along [10-1], in 44.0 Å² and 120 atoms; the film is strained by +2.2% and +2.2% in the plane and −1.3% along its normal", "values": {"valence_offset_eV": 2.06, "conduction_offset_eV": -2.25, "work_of_separation_J_per_m2": 0.27, "shortest_distance_across_A": 3.22, "interface_dipole_eV": -0.08, "alignment": "straddling (type I), with the lower conduction edge in InSe and the higher valence edge in InSe"}, "standard_errors": {}, "definitions": {"valence_offset_eV": "The film's valence edge less the substrate's.", "conduction_offset_eV": "The film's conduction edge less the substrate's.", "work_of_separation_J_per_m2": "The energy to part the interface into two relaxed slabs, with the film still strained.", "shortest_distance_across_A": "The shortest distance between an atom of the substrate and one of the film.", "interface_dipole_eV": "How far joining raises the film's levels against the substrate's, from where a common vacuum level puts them."}, "search": ["the learned potential PET-MAD, with D3's dispersion, relaxed 32 placings, and has a work of separation of 0.29 J/m² for this one", "HfO₂ ends, before relaxing and in one cell of its face, in O, Hf at 0.7 Å, O at 1.5 Å, O at 2.9 Å", "InSe ends, before relaxing and in one cell of its face, in Se, In at 1.3 Å"], "other_endings": [], "bonding": "shortest distance across 3.22 Å (Se–O, the film's atom first); contacts within 1.17 times their covalent radii and 0.7 Å of both atoms' shortest: none", "structure": {"cell_A": [[7.125, 0.0, 0.0], [-3.562, 6.17, 0.0], [0.0, 0.0, 57.6]], "symbols": "O Hf O O Hf O O Hf O O Hf O O Hf O O Hf O O Hf O O Hf O O Hf O O Hf O O Hf O O Hf O O Hf O O Hf O O Hf O O Hf O O Hf O O Hf O O Hf O O Hf O O Hf O O Hf O O Hf O O Hf O O Hf O O Hf O O Hf O O Hf O Se In In Se Se In In Se Se In In Se Se In In Se Se In In Se Se In In Se Se In In Se Se In In Se Se In In Se", "substrate_atoms": 84, "positions_from_the_learned_potential_A": [[0.0, 2.06, 6.86], [3.56, 6.16, 7.66], [1.78, 1.03, 8.4], [3.56, 6.17, 9.8], [1.78, 1.03, 10.54], [-0.0, 2.06, 11.27], [1.78, 1.03, 12.73], [0.0, 2.06, 13.46], [-0.0, 0.0, 14.19], [0.0, 2.06, 15.64], [-0.0, 0.0, 16.37], [1.78, 1.03, 17.1], [-0.0, 0.0, 18.55], [1.78, 1.03, 19.28], [0.0, 2.06, 20.01], [1.77, 1.02, 21.5], [-0.01, 2.05, 22.19], [3.53, 6.14, 22.96], [0.04, 2.04, 24.32], [0.01, 0.0, 25.08], [1.76, 1.02, 25.93], [-1.78, 5.14, 6.86], [5.34, 3.08, 7.66], [0.0, 4.11, 8.4], [5.34, 3.08, 9.8], [-0.01, 4.11, 10.54], [-1.78, 5.14, 11.27], [-0.0, 4.11, 12.73], [-1.78, 5.14, 13.46], [-1.78, 3.09, 14.19], [-1.78, 5.14, 15.64], [-1.78, 3.09, 16.37], [-0.0, 4.11, 17.1], [-1.78, 3.09, 18.55], [-0.0, 4.11, 19.28], [-1.78, 5.14, 20.01], [-0.02, 4.1, 21.48], [-1.79, 5.14, 22.19], [5.33, 3.08, 22.98], [-1.75, 5.19, 24.33], [-1.78, 3.09, 25.09], [-0.04, 4.06, 25.88], [3.56, 2.06, 6.86], [-0.0, 6.16, 7.66], [5.34, 1.03, 8.4], [0.0, 6.17, 9.8], [5.34, 1.03, 10.54], [3.56, 2.06, 11.27], [5.34, 1.03, 12.73], [3.56, 2.06, 13.46], [3.56, 0.0, 14.19], [3.56, 2.06, 15.64], [3.56, 0.0, 16.37], [5.34, 1.03, 17.1], [3.56, 0.0, 18.55], [5.34, 1.03, 19.28], [3.56, 2.06, 20.01], [5.36, 1.05, 21.47], [3.57, 2.07, 22.2], [3.6, 0.01, 22.93], [3.51, 2.03, 24.36], [3.55, 0.01, 25.06], [5.34, 1.07, 25.85], [1.78, 5.14, 6.86], [1.78, 3.08, 7.66], [3.56, 4.11, 8.4], [1.78, 3.08, 9.8], [3.56, 4.11, 10.54], [1.78, 5.14, 11.27], [3.56, 4.11, 12.73], [1.78, 5.14, 13.46], [1.78, 3.09, 14.19], [1.78, 5.14, 15.64], [1.78, 3.09, 16.37], [3.56, 4.11, 17.1], [1.78, 3.09, 18.55], [3.56, 4.11, 19.28], [1.78, 5.14, 20.01], [3.59, 4.11, 21.46], [1.78, 5.14, 22.2], [1.8, 3.12, 22.93], [1.75, 5.13, 24.4], [1.76, 3.08, 25.06], [3.62, 4.13, 25.85], [-0.49, 1.12, 50.74], [-1.68, 3.18, 49.52], [-1.69, 3.19, 46.71], [-0.5, 1.13, 45.5], [-1.69, 3.18, 42.39], [-0.5, 1.12, 41.17], [-0.5, 1.12, 38.37], [-1.69, 3.18, 37.15], [-0.5, 1.13, 34.04], [-1.69, 3.19, 32.81], [-1.69, 3.18, 30.0], [-0.48, 1.11, 28.82], [3.07, 3.18, 50.74], [1.88, 5.24, 49.52], [1.87, 5.24, 46.71], [3.06, 3.19, 45.5], [1.87, 5.24, 42.39], [3.06, 3.18, 41.17], [3.06, 3.18, 38.37], [1.87, 5.24, 37.15], [3.06, 3.19, 34.04], [1.87, 5.24, 32.83], [1.87, 5.24, 30.03], [3.03, 3.17, 28.83], [-0.49, 5.24, 50.74], [1.88, 1.12, 49.52], [1.87, 1.13, 46.71], [-0.5, 5.24, 45.5], [1.87, 1.12, 42.39], [-0.5, 5.24, 41.17], [-0.5, 5.24, 38.37], [1.87, 1.12, 37.15], [-0.5, 5.24, 34.04], [1.87, 1.13, 32.83], [1.87, 1.13, 30.05], [-0.5, 5.27, 28.83]], "relaxed_positions_A": [[0.0, 2.06, 6.86], [3.56, 6.16, 7.66], [1.78, 1.03, 8.4], [3.56, 6.17, 9.8], [1.78, 1.03, 10.54], [-0.0, 2.06, 11.27], [1.78, 1.03, 12.73], [0.0, 2.06, 13.46], [0.0, 0.0, 14.19], [0.0, 2.06, 15.64], [0.0, 0.0, 16.37], [1.78, 1.03, 17.1], [0.0, 0.0, 18.55], [1.78, 1.03, 19.28], [0.0, 2.06, 20.01], [1.77, 1.02, 21.5], [-0.01, 2.06, 22.2], [3.53, 6.14, 22.95], [0.04, 2.04, 24.32], [0.02, 0.0, 25.09], [1.76, 1.02, 25.92], [-1.78, 5.14, 6.86], [5.34, 3.08, 7.66], [0.0, 4.11, 8.4], [5.34, 3.08, 9.8], [-0.01, 4.11, 10.54], [-1.78, 5.14, 11.27], [0.0, 4.11, 12.73], [-1.78, 5.14, 13.46], [-1.78, 3.09, 14.19], [-1.78, 5.14, 15.64], [-1.78, 3.09, 16.37], [0.0, 4.11, 17.1], [-1.78, 3.09, 18.55], [0.0, 4.11, 19.28], [-1.78, 5.14, 20.01], [-0.02, 4.1, 21.48], [-1.78, 5.14, 22.2], [5.33, 3.08, 22.99], [-1.75, 5.19, 24.33], [-1.78, 3.09, 25.1], [-0.03, 4.06, 25.86], [3.56, 2.06, 6.86], [-0.0, 6.16, 7.66], [5.34, 1.03, 8.4], [0.0, 6.17, 9.8], [5.34, 1.03, 10.54], [3.56, 2.06, 11.27], [5.34, 1.03, 12.73], [3.56, 2.06, 13.46], [3.56, 0.0, 14.19], [3.56, 2.06, 15.64], [3.56, 0.0, 16.37], [5.34, 1.03, 17.1], [3.56, 0.0, 18.55], [5.34, 1.03, 19.28], [3.56, 2.06, 20.01], [5.35, 1.05, 21.47], [3.56, 2.06, 22.21], [3.6, -0.0, 22.92], [3.51, 2.03, 24.35], [3.55, 0.01, 25.07], [5.34, 1.07, 25.84], [1.78, 5.14, 6.86], [1.78, 3.08, 7.66], [3.56, 4.11, 8.4], [1.78, 3.08, 9.8], [3.56, 4.11, 10.54], [1.78, 5.14, 11.27], [3.56, 4.11, 12.73], [1.78, 5.14, 13.46], [1.78, 3.09, 14.19], [1.78, 5.14, 15.64], [1.78, 3.09, 16.37], [3.56, 4.11, 17.1], [1.78, 3.09, 18.55], [3.56, 4.11, 19.28], [1.78, 5.14, 20.01], [3.58, 4.11, 21.46], [1.78, 5.14, 22.22], [1.79, 3.12, 22.93], [1.76, 5.13, 24.4], [1.76, 3.07, 25.08], [3.61, 4.12, 25.83], [-0.5, 1.13, 50.75], [-1.69, 3.18, 49.53], [-1.69, 3.19, 46.73], [-0.51, 1.13, 45.51], [-1.7, 3.18, 42.4], [-0.51, 1.13, 41.18], [-0.51, 1.12, 38.39], [-1.69, 3.18, 37.17], [-0.51, 1.13, 34.06], [-1.7, 3.19, 32.84], [-1.69, 3.19, 30.04], [-0.49, 1.12, 28.84], [3.06, 3.18, 50.75], [1.88, 5.24, 49.53], [1.87, 5.25, 46.73], [3.06, 3.19, 45.51], [1.87, 5.24, 42.4], [3.05, 3.18, 41.18], [3.06, 3.18, 38.39], [1.87, 5.24, 37.17], [3.05, 3.19, 34.06], [1.87, 5.24, 32.85], [1.86, 5.25, 30.06], [3.03, 3.17, 28.85], [-0.5, 5.24, 50.75], [1.88, 1.13, 49.53], [1.87, 1.13, 46.73], [-0.51, 5.25, 45.51], [1.87, 1.13, 42.4], [-0.51, 5.24, 41.18], [-0.51, 5.24, 38.39], [1.87, 1.12, 37.17], [-0.51, 5.24, 34.06], [1.87, 1.13, 32.85], [1.86, 1.13, 30.08], [-0.51, 5.27, 28.84]], "largest_force_eV_per_A": 0.068}, "run_times": ["structure search with the learned potential PET-MAD and D3 (120 atoms): 192 s on 16 vCPUs (Intel Xeon).", "r²SCAN+rVV10 potentials and edges of a bulk crystal in our DFT code, 2 runs (3 to 8 atoms): 7 to 8 s each on 16 vCPUs (Intel Xeon).", "HSE06 band edges of a bulk crystal in our DFT code, 2 runs (3 to 8 atoms): 8 to 14 s each on 16 vCPUs (Intel Xeon).", "r²SCAN+rVV10 relaxation of a slab in our DFT code, 3 runs (36 to 120 atoms): 22 to 873 s each on 16 vCPUs (AMD EPYC, Intel Xeon).", "r²SCAN+rVV10 single point of a slab in our DFT code, 3 runs (36 to 120 atoms): 32 to 225 s each on 16 vCPUs (AMD EPYC, Intel Xeon)."]}